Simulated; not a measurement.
{"series": "Local modes of As_Ge–H_i(0) across hosts", "what_changes": "the host", "about": "These values are gathered from the members' own records, and the series may have further members that aren't given here. A pair of members is compared in the methods that have both. The methods disagree on it if two put it in opposite orders, each by more than any stated margin, and it's otherwise too close to tell if one is within that margin. Signs are counted likewise. A percentage is null where the mean size is within the margin. Agreement between methods doesn't show that they're right.", "quantities": [{"quantity": "the harmonic wavenumber of the highest local vibrational mode of the defect's light atoms and their neighbours, in cm⁻¹", "methods_and_checks": ["Plane-wave PAW DFT in VASP, by finite displacements, in cells of 64 to 224 sites. Each method relaxes the defect itself, on one fixed lattice. A mode counts as local only outside the host's phonon bands, so a defect with none may still vibrate faster than one whose mode lies in a gap between them. Another method's value is for the mode that is highest in r²SCAN, though it may not be that method's own highest. It's r²SCAN's value times their ratio, which may be from a smaller cell or fewer k-points. A small v is a vacancy. For modes of H, r²SCAN passed a check against 43 measured lines, mostly stretches, in Si, Ge, III–V and II–VI compounds and oxides. Taking the anharmonic fundamental where one is given, it was 3.3% off on average and 12% at worst, and its changes between defects in one host were 15% off, with the right sign in all 61 that were over 3%. Ten of those stretches have only a harmonic value, which was 5% too high on average. With the same anharmonic shifts, HSE06 was about 4% off (mostly too high), PBEsol 6% (mostly too low) and RPBE 3%."], "members": [{"member": "germanium", "note": "In r²SCAN it lies 496% above the host's phonon bands. The light atom with the largest share is H (99%), which is nearest to Ge at 1.60 Å.", "r²SCAN": 1770.0, "HSE06": 1751.0, "PBEsol": 1611.0, "RPBE": 1642.0}, {"member": "rutile GeO₂", "note": "In r²SCAN it lies 295% above the host's phonon bands. The light atom with the largest share is H (94%), which is nearest to O at 0.98 Å.", "r²SCAN": 3413.0, "HSE06": 3506.0, "PBEsol": 3102.0, "RPBE": 3261.0}], "agreement": {"margin": 10.0, "all methods": {"on_each_member's_sign": {"agree": 2, "disagree": 0}, "on_each_pair's_order": {"agree": 1, "disagree": 0}}, "HSE06 against r²SCAN": {"on_each_member's_sign": {"agree": 2, "disagree": 0}, "on_each_pair's_order": {"agree": 1, "disagree": 0}, "mean_difference": 37.0, "mean_absolute_difference_as_percent_of_the_mean_size": 2.2, "mean_absolute_difference_in_changes_between_members_as_percent_of_their_mean_size": 6.8}, "PBEsol against r²SCAN": {"on_each_member's_sign": {"agree": 2, "disagree": 0}, "on_each_pair's_order": {"agree": 1, "disagree": 0}, "mean_difference": -235.0, "mean_absolute_difference_as_percent_of_the_mean_size": 9.1, "mean_absolute_difference_in_changes_between_members_as_percent_of_their_mean_size": 9.3}, "RPBE against r²SCAN": {"on_each_member's_sign": {"agree": 2, "disagree": 0}, "on_each_pair's_order": {"agree": 1, "disagree": 0}, "mean_difference": -140.0, "mean_absolute_difference_as_percent_of_the_mean_size": 5.4, "mean_absolute_difference_in_changes_between_members_as_percent_of_their_mean_size": 1.5}}}]}